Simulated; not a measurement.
{"film": "amorphous In–Ga–Zn oxide (In:Ga:Zn = 2:1:1)", "defect": "an oxygen vacancy", "series": "Oxygen vacancies in amorphous In–Ga–Zn oxide (In:Ga:Zn = 2:1:1), from site to site", "method": "Plane-wave PAW DFT in our DFT code, at the one k-point (¼, ¼, ¼) and at the film's own fixed lattice. r²SCAN found the structures, with the middle of a smooth cutoff at 330 eV in the searches and then at 540 eV. HSE06, DD-PBE0 and HISS are single points at those structures, at 510 eV. DD-PBE0 has 1/ε∞ = 0.267 of exact exchange, by the film's calculated ε∞, and HISS is a double range-separated hybrid. An even number of electrons was relaxed without spin, and then tested for a lower magnetic state in r²SCAN, but in the hybrids only at saddles with a narrow gap. \"HSE06, relaxed\" is no single point, but has each structure converged again in HSE06. At each charge DFT relaxed starting structures about the site, and for a full shell that stayed there a learned potential proposed more. The lowest form at the site was taken, which needn't be the lowest in the cell. Where hops were searched, it then settled, step by step, into any lower minimum that it reaches with its electrons kept, either over less than 0.2 eV or, if that minimum is no hop away, by a way no higher than its lowest hop. Values are for the settled form unless they say otherwise. A vacancy lies at that O site of the perfect film which is left over when all O are matched to those by the least movement, so it can move while trapped electrons stay on some of the same metals. An ionised one often settles at another site, and its main level then includes that move. Annealing, which wasn't done, would let an ionised one find lower sites and the glass close up further about it, and so raise its levels. A hop moves an O or H by over 1.5 Å to another site, or changes what an H is bonded to. It keeps any trapped electrons at every minimum and saddle on its way, and in r²SCAN has a barrier back of at least 0.15 eV. Its barrier is r²SCAN's highest saddle over the start, with no zero-point energy or correction for images. Where it has several, those within 0.1 eV of that one were tested too, and some lower ones, as where its prefactor is large. Its rate adds the waiting time over any of them that lengthens the wait by a quarter or more in some method. An untested one may still be the slowest. A rate is along that one way, and counts no time in any minimum but the start. A hop's end may fall further. A single hop may be undone, so these aren't the activation energies of diffusion. Climbing-image nudged elastic bands (NEBs) ran towards the likeliest neighbouring minima. A saddle was sought at each hump, and any that converged was relaxed down both sides, until saddles, or NEBs with no hump, joined the two ends, or a few rounds had run. The lowest hops found are given, with each sort of end in turn. Rates are from harmonic transition-state theory with quantum modes and no thermal expansion, times Skodje and Truhlar's tunnelling factor for a parabolic barrier. A prefactor is one saddle's rate divided by exp(−barrier/kT), so it includes the zero-point energy, which the barrier leaves out. Every method's rate has r²SCAN's prefactor, in which any other mode within 15 cm⁻¹ of zero counts as 15. The modes are the whole cell's, at the lower cutoff. Structures and charges are r²SCAN's. In, Ga and Zn count as bonded to O within 2.65, 2.35 and 2.5 Å, and to H within 2.45, 2.2 and 2.25. A bond to O is broken or made if it passes that by 0.15 Å on both sides. Coordinates are in Å from the O, the vacant site, the H or the middle of two H.", "film's_making": "The film is modelled by 8 cubic, periodic and stoichiometric cells of 171 atoms, with no surface and no hydrogen of their own. A learned potential cooled each from a melt, at 10 K/ps from 1,900 to 700 K, at no pressure. r²SCAN relaxed the cells to zero pressure, though a cube keeps a shear stress of about 1 GPa, and aged them: it put a vacancy (neutral, and +2) or a proton at each O, or a hydride beside each metal atom, relaxed, undid that and relaxed again, and kept any form that was over 0.04 eV lower with no O–O or metal–metal bond. A wider search can still find lower ones. A sputtered or ALD film isn't made so, and its structure may differ.", "known_errors": "At 34 sites r²SCAN's search was repeated with twice the effort and another seed. Of their 50 lowest barriers, 37 stayed within 0.05 eV. The rest moved by a median of 24%, and three several-fold, mostly as the defect began in another form. At the full cutoff and with opposite finite differences, 12 hops' r²SCAN prefactors moved by 0.08 of a decade (root mean square; 20%), but the harmonic approximation itself wasn't tested. Converged again in cells eight times as large, in r²SCAN at the lower cutoff, 61 barriers moved by 0.10 eV (root mean square; 12% of their mean), and most where the defect rearranges the film widely. Nine more had saddles whose filled level lay over r²SCAN's conduction edge or within 0.3 eV of it, and at least four of those ionised. Even with their electrons kept at the defect, the nine fell by 25% on average (17% in HSE06 at those structures), and two by over 75%. At the same structures, 31 r²SCAN barriers differed in VASP by 0.05 eV (root mean square; 6%). Against the RPA at the same structures, 36 barriers of defects with H were on average 12% lower in r²SCAN, and 7 to 8% in HSE06 and DD-PBE0, while HISS's scattered by 12%. For 24 of bare vacancies, the root mean square difference was 5% in HSE06 and DD-PBE0, 10% in r²SCAN and 14% in HISS. ", "lab_check": "We found no measured barrier or rate that is known to be this defect's, so these values are unchecked. Models of films' anneals and transistors' drift that were built on like calculations have missed their tests against measurements.", "cell": {"atoms": "In36 Ga18 Zn18 O99", "side_Å": 12.94, "film's_density_g/cm³": 6.1}, "site": "cell 8, site 120 (InGa2), an O that was chosen at random, apart from its cell's others", "charges": [{"charge": "+2", "start": {"vacant_O_site_in_the_perfect_film,_which_isn't_the_chosen_one": {"its_metals_(and_how_many_O_each_has)": "Zn at 1.96 Å (4 O), Ga at 1.98 Å (5 O), In at 2.00 Å (5 O), Ga at 2.16 Å (5 O)", "Bader_charge_e": -1.3, "electron's_potential_energy_over_the_mean_at_O_eV": -0.29}}, "search": "24 relaxations at neighbouring places, 49 NEBs and 52 saddles", "hops": [{"hop": "the vacancy moves", "found_by": "the search from cell 8, site 126 (InGa2), which reached this same start", "saddles_on_the_way": 2, "at_the_highest": "a rearrangement on the way", "film's_change": {"furthest_move": "O by 1.55 Å", "move_over_0.5_Å": "5 O and 1 Zn", "bonds_broken": "4 In–O, 3 Ga–O and 2 Zn–O", "bonds_made": "4 In–O, 2 Ga–O and 2 Zn–O"}, "saddle": {"its_unstable_mode_moves_most": "Ga", "moving_O's_metals": "Ga at 2.10 Å (5 O), In at 2.11 Å (6 O), In at 2.19 Å (6 O)", "atoms_within_3.5_Å_of_the_moving_O_xyz": "O 0.00 0.00 0.00; Ga 1.59 0.99 -0.95; In -0.01 -2.09 0.30; In -1.77 1.08 -0.71; Ga 0.03 -0.01 2.46; O 0.15 2.10 -1.42; O 1.39 -1.17 1.90; O -1.74 -0.35 2.48; O -1.84 0.03 -2.56; O 2.89 1.29 0.36; O 2.63 -0.51 -1.77; O -0.78 -2.80 -1.56; In -0.55 -1.42 -3.14", "imaginary_wavenumber_cm⁻¹": 126}, "end": {"metals_about_the_emptied_site": "In3Ga"}, "end_over_the_start_eV": {"r²SCAN": 0.55, "HSE06": 0.44, "DD-PBE0": 0.42, "HISS": 0.32, "HSE06, relaxed": 0.44}, "barrier_eV": {"r²SCAN": 0.76, "HSE06": 0.72, "DD-PBE0": 0.72, "HISS": 0.74, "HSE06, relaxed": 0.73}, "barrier's_range_across_methods": {"eV": 0.04, "percent_of_their_mean": 5}, "zero-point_change_eV": 0.0, "rates": {"100 °C": {"prefactor_THz": 1.2, "log10_of_the_rate_per_second": {"r²SCAN": 1.8, "HSE06": 2.3, "DD-PBE0": 2.3, "HISS": 2.1, "HSE06, relaxed": 2.2}, "range_in_decades": 0.5}, "250 °C": {"prefactor_THz": 1.2, "log10_of_the_rate_per_second": {"r²SCAN": 4.7, "HSE06": 5.1, "DD-PBE0": 5.1, "HISS": 4.9, "HSE06, relaxed": 5.0}, "range_in_decades": 0.4}, "400 °C": {"prefactor_THz": 1.1, "log10_of_the_rate_per_second": {"r²SCAN": 6.4, "HSE06": 6.6, "DD-PBE0": 6.6, "HISS": 6.5, "HSE06, relaxed": 6.6}, "range_in_decades": 0.3}}}, {"hop": "the vacancy moves", "saddles_on_the_way": 2, "film's_change": {"furthest_move": "O by 1.95 Å", "move_over_0.5_Å": "5 O and 2 Zn", "bonds_broken": "2 In–O and 4 Zn–O", "bonds_made": "4 In–O, 1 Ga–O and 3 Zn–O"}, "saddle": {"its_unstable_mode_moves_most": "O", "moving_O's_metals": "Ga at 1.75 Å (4 O), Zn at 1.82 Å (4 O)", "atoms_within_3.5_Å_of_the_moving_O_xyz": "O 0.00 0.00 0.00; Ga -0.82 -1.19 -0.99; Zn 1.32 1.25 -0.11; O 0.22 -0.01 2.78; O -2.45 -1.69 -0.34; O 0.20 -2.76 -1.28; Zn -3.04 -0.01 0.37; O -2.42 1.53 1.18; O 3.06 0.54 -0.49; In 1.87 -1.14 2.31; O -1.50 -0.98 -2.72; O 1.02 2.79 -1.33; In -1.29 1.50 2.89", "imaginary_wavenumber_cm⁻¹": 129}, "end": {"metals_about_the_emptied_site": "InGaZn"}, "end_over_the_start_eV": {"r²SCAN": 0.54, "HSE06": 0.53, "DD-PBE0": 0.52, "HISS": 0.51, "HSE06, relaxed": 0.53}, "barrier_eV": {"r²SCAN": 0.84, "HSE06": 0.78, "DD-PBE0": 0.77, "HISS": 0.71, "HSE06, relaxed": 0.78}, "barrier's_range_across_methods": {"eV": 0.13, "percent_of_their_mean": 17}, "zero-point_change_eV": 0.02, "rates": {"100 °C": {"prefactor_THz": 1.1, "log10_of_the_rate_per_second": {"r²SCAN": 0.7, "HSE06": 1.4, "DD-PBE0": 1.6, "HISS": 2.5, "HSE06, relaxed": 1.6}, "range_in_decades": 1.8}, "250 °C": {"prefactor_THz": 1.3, "log10_of_the_rate_per_second": {"r²SCAN": 4.0, "HSE06": 4.5, "DD-PBE0": 4.7, "HISS": 5.3, "HSE06, relaxed": 4.6}, "range_in_decades": 1.3}, "400 °C": {"prefactor_THz": 1.3, "log10_of_the_rate_per_second": {"r²SCAN": 5.9, "HSE06": 6.3, "DD-PBE0": 6.3, "HISS": 6.8, "HSE06, relaxed": 6.3}, "range_in_decades": 1.0}}}, {"hop": "the vacancy moves", "saddles_on_the_way": 1, "at_the_highest": "a rearrangement on the way", "film's_change": {"furthest_move": "O by 2.51 Å", "move_over_0.5_Å": "3 O", "bonds_broken": "2 Zn–O", "bonds_made": "1 In–O, 1 Ga–O and 2 Zn–O"}, "saddle": {"its_unstable_mode_moves_most": "O", "moving_O's_metals": "Zn at 1.91 Å (3 O), Ga at 2.10 Å (5 O), Ga at 2.12 Å (5 O), Zn at 2.39 Å (4 O), In at 2.48 Å (6 O)", "atoms_within_3.5_Å_of_the_moving_O_xyz": "O 0.00 0.00 0.00; Zn -1.75 -0.47 -0.63; Ga 0.52 -2.00 0.39; Ga 1.78 0.90 0.71; Zn -0.62 0.73 2.19; In 0.53 1.07 -2.17; O 2.02 -0.95 1.17; O -1.10 -2.26 -0.53; O 0.45 2.18 1.31; O 2.31 1.53 -0.99; Ga -0.78 3.01 0.21; O -0.84 2.60 -1.58", "imaginary_wavenumber_cm⁻¹": 146}, "end": {"metals_about_the_emptied_site": "GaZn3"}, "end_over_the_start_eV": {"r²SCAN": 0.62, "HSE06": 0.64, "DD-PBE0": 0.66, "HISS": 0.79, "HSE06, relaxed": 0.65}, "barrier_eV": {"r²SCAN": 0.84, "HSE06": 0.89, "DD-PBE0": 0.9, "HISS": 1.04, "HSE06, relaxed": 0.9}, "barrier's_range_across_methods": {"eV": 0.2, "percent_of_their_mean": 22}, "zero-point_change_eV": -0.02, "rates": {"100 °C": {"prefactor_THz": 5.3, "log10_of_the_rate_per_second": {"r²SCAN": 1.4, "HSE06": 0.8, "DD-PBE0": 0.5, "HISS": -1.3, "HSE06, relaxed": 0.6}, "range_in_decades": 2.7}, "250 °C": {"prefactor_THz": 4.8, "log10_of_the_rate_per_second": {"r²SCAN": 4.6, "HSE06": 4.1, "DD-PBE0": 4.0, "HISS": 2.6, "HSE06, relaxed": 4.0}, "range_in_decades": 2.0}, "400 °C": {"prefactor_THz": 4.6, "log10_of_the_rate_per_second": {"r²SCAN": 6.4, "HSE06": 6.0, "DD-PBE0": 5.9, "HISS": 4.9, "HSE06, relaxed": 6.0}, "range_in_decades": 1.5}}}, {"hop": "the vacancy moves", "saddles_on_the_way": 5, "at_the_highest": "a rearrangement on the way", "film's_change": {"furthest_move": "O by 2.13 Å", "move_over_0.5_Å": "4 O, 2 Zn and 1 Ga", "bonds_broken": "3 In–O, 2 Ga–O and 2 Zn–O", "bonds_made": "5 In–O, 3 Ga–O and 5 Zn–O"}, "saddle": {"its_unstable_mode_moves_most": "Zn", "moving_O's_metals": "In at 2.12 Å (6 O), In at 2.18 Å (6 O), Zn at 2.38 Å (5 O), In at 2.40 Å (6 O)", "atoms_within_3.5_Å_of_the_moving_O_xyz": "O 0.00 0.00 0.00; In 1.79 -1.12 -0.11; In -1.50 1.41 0.72; Zn 0.77 0.97 -2.03; In -1.10 -1.68 1.32; O 0.21 -2.94 0.33; O -0.45 3.02 -0.08; O -2.63 -0.34 1.56; O -0.97 0.62 -2.86; O 2.14 -0.88 2.08; O 1.86 -0.64 -2.42; Ga 1.27 2.85 0.57; Ga 0.92 0.58 2.99; O 1.92 1.78 1.86; O -0.27 -0.83 3.13; O -0.66 1.70 2.77; O -2.99 1.35 -0.73; O 2.21 2.51 -1.01", "imaginary_wavenumber_cm⁻¹": 54}, "end": {"metals_about_the_emptied_site": "InGaZn"}, "end_over_the_start_eV": {"r²SCAN": 0.69, "HSE06": 0.8, "DD-PBE0": 0.83, "HISS": 1.1}, "barrier_eV": {"r²SCAN": 1.15, "HSE06": 1.25, "DD-PBE0": 1.28, "HISS": 1.5, "HSE06, relaxed": 1.27}, "barrier's_range_across_methods": {"eV": 0.35, "percent_of_their_mean": 27}, "zero-point_change_eV": -0.09, "other_saddles_that_slow_it": [{"over_r²SCAN's_highest_eV": {"r²SCAN": 0.0, "HSE06": -0.07, "DD-PBE0": -0.08, "HISS": -0.21}, "imaginary_wavenumber_cm⁻¹": 75, "zero-point_change_eV": -0.05, "prefactor_THz": {"100 °C": 94.0, "250 °C": 82.0, "400 °C": 77.0}}], "rates": {"100 °C": {"prefactor_THz": 460.0, "log10_of_the_rate_per_second": {"r²SCAN": -1.7, "HSE06": -2.5, "DD-PBE0": -2.7, "HISS": -5.6, "HSE06, relaxed": -2.7}, "range_in_decades": 3.9}, "250 °C": {"prefactor_THz": 330.0, "log10_of_the_rate_per_second": {"r²SCAN": 2.7, "HSE06": 2.2, "DD-PBE0": 2.0, "HISS": 0.0, "HSE06, relaxed": 2.0}, "range_in_decades": 2.7}, "400 °C": {"prefactor_THz": 280.0, "log10_of_the_rate_per_second": {"r²SCAN": 5.1, "HSE06": 4.7, "DD-PBE0": 4.6, "HISS": 3.2, "HSE06, relaxed": 4.6}, "range_in_decades": 2.0}}, "notes": ["At the end, relaxing in HSE06 led to another structure, with a move of 0.6 Å, so that has no value.", "Its rates count the other saddle given too, while the barrier and the prefactor beside them are those of r²SCAN's highest alone. A height over it is from single points at both saddles, as the search left them, with spin tested only at a narrow gap. Relaxed HSE06 takes HSE06's."]}]}, {"charge": "0", "start": {"vacant_O_site_in_the_perfect_film": {"its_metals_(and_how_many_O_each_has)": "Ga at 1.82 Å (4 O), Ga at 1.92 Å (5 O), In at 2.11 Å (6 O)", "Bader_charge_e": -1.29, "electron's_potential_energy_over_the_mean_at_O_eV": 0.17}, "trapped_electrons": {"of_the_highest_filled_level": "Ga with 3 O has 21% (and gains 0.66 e), In with 4 O has 17% (and gains 0.54 e)", "closest_of_those_metals": "Ga–In at 2.61 Å, against 3.49 in the perfect film"}}, "search": "13 relaxations at neighbouring places, 13 NEBs and 14 saddles", "ionising": "It can give electrons to the conduction band. In r²SCAN the lowest such way found has its top 0.81 eV over the start. That is only an upper bound, and has no rate, since the band lies well over its true edge at this k-point. That way is lower than any hop that was found at this charge, so in r²SCAN it would probably ionise first.", "hops": [{"hop": "the vacancy moves", "saddles_on_the_way": 1, "film's_change": {"furthest_move": "O by 3.38 Å", "move_over_0.5_Å": "2 O, 1 Zn and 1 In", "bonds_broken": "2 In–O, 1 Ga–O and 2 Zn–O", "bonds_made": "3 In–O, 3 Ga–O and 2 Zn–O"}, "saddle": {"its_unstable_mode_moves_most": "O", "moving_O's_metals": "Ga at 2.01 Å (5 O), In at 2.22 Å (6 O), In at 2.30 Å (6 O)", "atoms_within_3.5_Å_of_the_moving_O_xyz": "O 0.00 0.00 0.00; Ga -1.00 -1.60 -0.70; In 1.17 0.41 -1.84; In -0.96 -0.10 2.08; Ga 1.02 2.00 0.78; O -2.35 -0.79 0.44; O 0.96 0.89 2.23; O 2.54 -0.63 -0.36; O -0.17 -1.27 -2.42; Ga 2.31 -1.68 1.10; Zn -2.26 2.51 0.59", "imaginary_wavenumber_cm⁻¹": 241}, "end": {"trapped_electrons": {"of_the_highest_filled_level": "Ga with 3 O has 27% (and gains 0.79 e), In with 5 O has 13% (and gains 0.36 e)", "closest_of_those_metals": "Ga–In at 2.73 Å, against 3.37 in the perfect film"}, "metals_about_the_emptied_site": "InGaZn"}, "end_over_the_start_eV": {"r²SCAN": 0.01, "HSE06": 0.04, "DD-PBE0": 0.05, "HISS": 0.19, "HSE06, relaxed": 0.04}, "barrier_eV": {"r²SCAN": 2.82, "HSE06": 3.13, "DD-PBE0": 3.28, "HISS": 3.96, "HSE06, relaxed": 3.12}, "barrier's_range_across_methods": {"eV": 1.14, "percent_of_their_mean": 35}, "zero-point_change_eV": -0.12, "rates": {"100 °C": {"prefactor_THz": 3500.0, "log10_of_the_rate_per_second": {"DD-PBE0": -28.8}}, "250 °C": {"prefactor_THz": 2200.0, "log10_of_the_rate_per_second": {"DD-PBE0": -16.3}}, "400 °C": {"prefactor_THz": 1700.0, "log10_of_the_rate_per_second": {"DD-PBE0": -9.4}}}, "notes": ["At the saddle, in r²SCAN, HSE06, HISS and relaxed HSE06, the highest filled level lies over the conduction edge or within 0.3 eV of it, so in a larger cell the band may take its electrons.", "At the saddle, the program warns of gap_may_close in HSE06 and DD-PBE0.", "Its prefactor is unusually large, as the modes are much softer at the saddle. The harmonic rate may be too high."]}]}], "note_on_the_runs": "A run of rough relaxations has up to four, with the time of all and the steps of the longest.", "run_times": ["rough r²SCAN relaxations of a search, in our DFT code, 18 runs (170 atoms): 101 to 590 s each on 8 vCPUs (AMD EPYC).", "rough r²SCAN bands, with their saddles and descents, in our DFT code, 96 runs (170 atoms): 123 to 2,114 s each on 8 vCPUs (AMD EPYC, Intel Xeon).", "r²SCAN saddle search and single point, in our DFT code, 8 runs (170 atoms): 247 to 502 s each on 8 vCPUs (AMD EPYC).", "single points in HSE06, DD-PBE0, HISS, with the search for lower states, in our DFT code, 11 runs (170 atoms): 37 to 158 s each on one H200.", "HSE06 saddle search and single point, in our DFT code, 7 runs (170 atoms): 28 to 45 s each on one H200.", "r²SCAN relaxation and single point, in our DFT code, 7 runs (170 atoms): 199 to 364 s each on 8 vCPUs (AMD EPYC, Intel Xeon).", "single points in HSE06, DD-PBE0, HISS, with the search for lower states, in our DFT code, 3 runs (170 atoms): 41 to 53 s each on one H100.", "HSE06 relaxation and single point, in our DFT code, 7 runs (170 atoms): 20 to 28 s each on one H200.", "the whole cell's rough r²SCAN force constants, by finite differences, in our DFT code, 10 runs (170 atoms): 160 to 261 s each on one H200.", "the whole cell's rough r²SCAN force constants, by finite differences, in our DFT code (170 atoms): 196 s on one H100.", "single points in r²SCAN, HSE06, DD-PBE0, HISS, with the search for lower states, in our DFT code, 2 runs (170 atoms): 47 to 52 s each on one H100."]}